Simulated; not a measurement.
{"series": "A film of a polar (Pca2₁) fluorite-type crystal (001), 8 cation planes thick, at the polar bulk's lattice, between Si-ended WSi₂(001) electrodes, polarised upwards, with one O moved from the film's outermost layer into the electrode at the top face", "what_changes": "the film", "about": "These values are gathered from the members' own records, and the series may have further members that aren't given here. A pair of members is compared in the methods that have both. The methods disagree on it if two put it in opposite orders, each by more than any stated margin, and it's otherwise too close to tell if one is within that margin. Signs are counted likewise. A percentage is null where the mean size is within the margin. Agreement between methods doesn't show that they're right.", "quantities": [{"quantity": "the energy to make the defect, in eV", "methods_and_checks": ["Each is a shorted, periodic stack at 0 K, relaxed in r²SCAN+rVV10 in VASP from one domain, with interfaces that the learned potential PET-MAD proposed. The other methods are single points on that structure. The electrodes are strained onto the film, by amounts and in cells that can differ between members. An alloy is one ordered arrangement. A stack with an electrode of pure Fe, Co or Ni has collinear spin, and any other has no spin, even if it's magnetic. A defect can trade electrons with the electrodes, and a charged one is then a sheet of charge, which can cost more than a dilute one would. Against measurements of which electrode takes more oxygen from Hf₀.₅Zr₀.₅O₂, three of four pairs are in the right order, which just misses our mark. TiN rightly comes before RuO₂, Mo and Pt, but W wrongly comes after Pt, by 0.3 eV (9%). Faces of nearly the same energy can have very different barriers, and the search can miss a lower one. Between HfO₂, Hf₀.₅Zr₀.₅O₂ and ZrO₂ on one electrode, beyond the usual shift between those films, 30% of the barriers differed by over 0.25 eV (14% of their mean), and the worst by 2.5 eV, which can reverse the change on switching. So such a difference may come from the face that was found, and not from the film or electrode."], "members": [{"member": "HfO₂", "note": "There is one in 52 Å², and the emptied site is 17.6 Å above the bottom cation plane and the atom is 21.8 Å above the bottom cation plane. Its cell has 52 Å², with an electrode strained by up to 3%.", "r²SCAN+rVV10": 4.76, "PBEsol": 4.18, "LDA": 4.02, "RPBE": 4.51}, {"member": "Hf₀.₅Zr₀.₅O₂", "note": "There is one in 53 Å², and the emptied site is 17.7 Å above the bottom cation plane and the atom is 22.3 Å above the bottom cation plane. Its cell has 53 Å², with an electrode strained by up to 4%.", "r²SCAN+rVV10": 4.44, "PBEsol": 4.02, "LDA": 3.86, "RPBE": 4.33}, {"member": "ZrO₂", "note": "There is one in 53 Å², and the emptied site is 17.7 Å above the bottom cation plane and the atom is 21.9 Å above the bottom cation plane. Its cell has 53 Å², with an electrode strained by up to 4%. It has doubts on a distorted electrode.", "r²SCAN+rVV10": 4.2, "PBEsol": 3.67, "LDA": 3.51, "RPBE": 4.0}], "agreement": {"margin": 0.05, "all methods": {"on_each_member's_sign": {"agree": 3, "disagree": 0}, "on_each_pair's_order": {"agree": 3, "disagree": 0}}, "PBEsol against r²SCAN+rVV10": {"on_each_member's_sign": {"agree": 3, "disagree": 0}, "on_each_pair's_order": {"agree": 3, "disagree": 0}, "mean_difference": -0.51, "mean_absolute_difference_as_percent_of_the_mean_size": 11.4, "mean_absolute_difference_in_changes_between_members_as_percent_of_their_mean_size": 28.6}, "LDA against r²SCAN+rVV10": {"on_each_member's_sign": {"agree": 3, "disagree": 0}, "on_each_pair's_order": {"agree": 3, "disagree": 0}, "mean_difference": -0.67, "mean_absolute_difference_as_percent_of_the_mean_size": 15.0, "mean_absolute_difference_in_changes_between_members_as_percent_of_their_mean_size": 28.6}, "RPBE against r²SCAN+rVV10": {"on_each_member's_sign": {"agree": 3, "disagree": 0}, "on_each_pair's_order": {"agree": 3, "disagree": 0}, "mean_difference": -0.187, "mean_absolute_difference_as_percent_of_the_mean_size": 4.2, "mean_absolute_difference_in_changes_between_members_as_percent_of_their_mean_size": 25.0}}}]}